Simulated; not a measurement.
{"subject": "Segregation of Mg to the Σ5 (001) twist boundary of Ir (fcc)", "series": ["Guests at the Σ5 (001) twist boundary of Ir (fcc), in which the guest changes", "Mg at the grain boundaries of Ir (fcc), in which the boundary changes", "Mg at the Σ5 (001) twist boundary of fcc metals, in which the host changes"], "method": "Plane-wave PAW r²SCAN, at a cutoff of 570 eV, with no spin–orbit coupling, zero-point energy or entropy. The periodic cell has 140 sites and one guest for every 0.74 nm² of the boundary, 8.6 Å from its images. Its size is fixed, and its second boundary, whose atoms are held, is 13.7 Å away. The learned potential PET-MAD proposed forms at the boundary from 35 starts. r²SCAN relaxed 7 of those forms, mostly the likeliest to be lowest. The perfect crystal, in a cell of 108 sites, was searched likewise. The starts had the guest both on sites and in holes, and an atom that it replaces goes to the perfect crystal. The boundary has more symmetry than the whole cell, so some of the forms that were relaxed may be near copies. Only the lowest of any that match is listed. A guest beside a vacancy wasn't tried, and a large one may lie lower there. Relaxations ran to 0.015 eV/Å, looser than the program's default, on 5 k-points with a Gaussian smearing of 0.25 eV. Each energy is a single point on 28 k-points, at a smearing of 0.15 eV, with a search for lower electronic states, extrapolated to no smearing. In those the program solves a few k-points and interpolates to the rest, which isn't its default, and the search's trials take a coarser mesh. The other cells' meshes are about as dense. The other methods are such single points on r²SCAN's lowest structures, scaled to their own volume of Ir: PBEsol (330 eV, lengths × 0.9959) and RPBE (330 eV, lengths × 1.011). Neighbours are an element's atoms up to 1.25 times as far as its nearest. A segregation energy is a form's energy less that of the guest's lowest form in the perfect crystal, so a negative one means that the boundary binds it. Whether the guest would dissolve or precipitate isn't tested.", "known_errors": "In our tests on 14 cases in metals, twice the area moved the lowest segregation energy by 0.04 eV on average (6% of the mean size, and at most 0.20 eV), and the change in the work of separation by 0.05 eV on average (5% of the mean size, and at most 0.39 eV). Harder searches on other potentials found a form over 0.05 eV lower, in the bulk or at the boundary, in none of 40 random cases, and on the faces in 1 of 40.", "lab_check": "This sort missed its lab check, of segregation energies in metals. Differences between guests' enthalpies in one metal were off by 0.43 eV, or 139% of their measured size. The median of three of our higher-energy boundaries stood for a polycrystal. Ours is the lowest site's energy at 0 K, while a measurement is made hot, and averages over many sites.", "clean_boundary": {"method": "r²SCAN", "crystal": "fcc", "sigma": 5, "disorientation_deg": 36.87, "energy_J_m2": 1.34, "excess_volume_A": 0.26, "work_of_separation_J_m2": 4.97, "roomiest_hole_radius_A": 2.02, "roomiest_hole_radius_in_the_bulk_A": 1.92, "repeat_in_coincidence_cells": 1, "found_by": "A search of 1,067 trials on interatomic potentials, ranked by the learned PET-MAD, varied the grains' slide, the boundary's number of atoms and its repeat, at the crystal's composition. r²SCAN relaxed the lowest candidates, and this is the lowest of those that ended soundly, or the simplest that ties with it."}, "in_the_perfect_crystal": [{"form": "in place of Ir", "r²SCAN": {"site_without_the_guest": {"neighbours": "12 Ir at a mean 2.72 Å", "Voronoi_volume_A3": 14.2}, "guest_to_neighbours_A": {"Ir": [2.73, 2.73, 2.73, 2.73, 2.73, 2.73, 2.73, 2.73, 2.73, 2.73, 2.73, 2.73]}, "guest_Voronoi_volume_A3": 14.4, "largest_move_of_the_host_A": 0.02, "guest_Bader_charge_e": 1.64}}], "at_the_boundary": [{"form": "in place of Ir, 0.9 Å from the plane (the roomiest site)", "r²SCAN": {"site_without_the_guest": {"neighbours": "12 Ir at a mean 2.80 Å", "Voronoi_volume_A3": 15.9}, "guest_to_neighbours_A": {"Ir": [2.78, 2.78, 2.78, 2.79, 2.81, 2.81, 2.82, 2.82, 2.85, 2.85, 2.85, 2.85]}, "guest_Voronoi_volume_A3": 16.2, "largest_move_of_the_host_A": 0.04, "guest_Bader_charge_e": 1.65, "segregation_energy_eV": -0.5}}, {"form": "in place of Ir, 1.2 Å from the plane", "r²SCAN": {"site_without_the_guest": {"neighbours": "10 Ir at a mean 2.68 Å", "Voronoi_volume_A3": 15.0}, "guest_to_neighbours_A": {"Ir": [2.52, 2.69, 2.71, 2.73, 2.73, 2.73, 2.74, 2.76, 2.77, 2.81]}, "guest_Voronoi_volume_A3": 15.6, "largest_move_of_the_host_A": 0.07, "guest_Bader_charge_e": 1.63, "segregation_energy_eV": -0.08}}, {"form": "in place of Ir, 3.0 Å from the plane (the tightest site)", "r²SCAN": {"site_without_the_guest": {"neighbours": "12 Ir at a mean 2.70 Å", "Voronoi_volume_A3": 13.9}, "guest_to_neighbours_A": {"Ir": [2.68, 2.68, 2.68, 2.68, 2.7, 2.7, 2.7, 2.7, 2.74, 2.74, 2.74, 2.74]}, "guest_Voronoi_volume_A3": 14.0, "largest_move_of_the_host_A": 0.04, "guest_Bader_charge_e": 1.64, "segregation_energy_eV": 0.02}}], "lowest_form": {"segregation_energy_eV": {"r²SCAN": -0.5, "PBEsol": -0.55, "RPBE": -0.53}, "agreement": "The methods agree on the sign. In r²SCAN, PBEsol and RPBE the boundary binds the guest. They span 0.05 eV, or 9% of the largest."}, "cohesion": {"method": "The cell is parted at the weakest cut that was found for the clean boundary (others may be as weak) by 13 Å of vacuum, with a dipole correction, and relaxed. The change in the work of separation is the guest's energy on the faces less that in its lowest form at the boundary (Rice and Wang's measure), so a positive one strengthens it and a negative one embrittles it. This is ideal brittle parting, with no plasticity, and it matters only as far as the guest gathers there. r²SCAN relaxed 4 of the potential's forms on the faces.", "lab_check": "This sort passed its lab check, of the sign of a guest's effect on cohesion in metals. Most of those measurements are loose, and the size of the change is unchecked.", "with_the_guest_in_its_lowest_form_on_or_just_under_either_face": {"form": "added, 1.9 Å beyond the outermost plane of a face", "r²SCAN": {"guest_to_neighbours_A": {"Ir": [2.67, 2.67, 2.67, 2.67]}, "largest_move_of_the_host_A": 0.03, "guest_Bader_charge_e": 1.46, "change_in_work_function_eV": -1.32, "segregation_energy_eV": -1.14}, "change_in_work_of_separation_eV_per_guest": {"r²SCAN": -0.64, "PBEsol": -0.79, "RPBE": -0.43}, "at_this_coverage": {"r²SCAN": {"J_m2": -0.14, "percent_of_the_clean_work": -2.8}}, "agreement": "The methods agree on the sign. In r²SCAN, PBEsol and RPBE it lowers the work of separation of the boundary. They span 0.36 eV, or 46% of the largest."}, "with_the_guest_left_where_that_cut_finds_it": {"form": "in place of Ir, 0.4 Å beyond the outermost plane of a face", "r²SCAN": {"site_without_the_guest": {"neighbours": "8 Ir at a mean 2.68 Å"}, "guest_off_that_site_A": 0.43, "guest_to_neighbours_A": {"Ir": [2.82, 2.82, 2.82, 2.82, 2.92, 2.92, 2.92, 2.92]}, "largest_move_of_the_host_A": 0.06, "guest_Bader_charge_e": 1.56, "change_in_work_function_eV": -0.35, "segregation_energy_eV": -0.91}, "change_in_work_of_separation_eV_per_guest": {"r²SCAN": -0.41, "PBEsol": -0.54, "RPBE": -0.32}, "at_this_coverage": {"r²SCAN": {"J_m2": -0.09, "percent_of_the_clean_work": -1.8}}, "agreement": "The methods agree on the sign. In r²SCAN, PBEsol and RPBE it lowers the work of this parting, which isn't the easiest. They span 0.22 eV, or 41% of the largest."}}, "structure": {"about": "The lowest form at the boundary, relaxed in r²SCAN, in Å, from the guest outwards. The boundary is normal to z.", "cell": [[6.079, 6.079, 0.0], [-6.079, 6.079, 0.0], [-1.223, -2.433, 27.438]], "atoms": "Mg 0.00 0.00 0.00; Ir -1.23 2.48 -0.27; Ir -2.48 -1.24 -0.27; Ir 1.24 -2.48 -0.27; Ir 2.48 1.24 -0.27; Ir 1.81 0.61 2.06; Ir 0.60 -1.81 2.07; Ir -1.82 -0.60 2.06; Ir -0.62 1.81 2.07; Ir -1.81 0.61 -2.12; Ir -0.61 -1.81 -2.12; Ir 0.61 1.81 -2.12; Ir 1.81 -0.61 -2.12; Ir -3.61 1.21 -0.29; Ir -1.21 -3.62 -0.29; Ir 3.62 -1.21 -0.29; Ir 1.21 3.62 -0.29; Ir -0.01 0.00 3.91; Ir 0.00 0.00 -4.05; Ir 3.03 -3.04 1.75; Ir -3.05 -3.04 1.75; Ir 2.42 -1.23 3.88; Ir 1.22 2.43 3.88; Ir -1.24 -2.43 3.88; Ir -2.44 1.23 3.88; Ir 4.27 -0.60 2.05; Ir 0.59 4.27 2.05; Ir -0.61 -4.27 2.05; Ir -4.28 0.60 2.05; Ir 0.62 -4.26 -2.12; Ir -4.27 -0.61 -2.12; Ir -0.61 4.27 -2.12; Ir 4.27 0.62 -2.12; Ir -3.04 3.04 -2.15; Ir 3.04 3.04 -2.15; Ir -1.20 2.43 -4.05; Ir -2.43 -1.20 -4.05; Ir 1.20 -2.43 -4.05; Ir 2.43 1.20 -4.05; Ir 3.65 1.22 3.90; Ir -1.23 3.66 3.89; Ir 1.22 -3.66 3.89; Ir -3.66 -1.22 3.90; Ir -3.65 1.21 -4.06; Ir 3.66 -1.21 -4.06; Ir -1.21 -3.66 -4.06; Ir 1.21 3.66 -4.06; Ir -6.08 0.00 0.01; Ir 0.60 -1.83 5.82; Ir -0.61 1.83 5.82; Ir -1.84 -0.60 5.82; Ir 1.83 0.60 5.83; Ir -0.62 -1.82 -5.97; Ir 0.62 1.82 -5.97; Ir 1.82 -0.62 -5.97; Ir -1.82 0.62 -5.98; Ir 4.24 -0.61 5.82; Ir 0.60 4.25 5.82; Ir -0.62 -4.25 5.82; Ir 3.03 -3.04 5.82; Ir -0.01 -6.08 3.93; Ir -3.05 -3.04 5.82; Ir -4.25 0.61 5.83; Ir 0.00 6.08 -4.07; Ir -3.04 3.04 -5.98; Ir 3.04 3.04 -5.98; Ir -4.26 -0.63 -5.98; Ir 0.63 -4.26 -5.98; Ir -0.63 4.26 -5.98; Ir 4.26 0.63 -5.98; Ir -0.01 -0.01 7.75; Ir 0.00 0.00 -7.90; Ir -1.22 -2.42 7.74; Ir 1.20 2.42 7.75; Ir 2.43 -1.22 7.74; Ir -2.43 1.23 7.75; Ir 1.21 -2.43 -7.90; Ir -1.21 2.43 -7.90; Ir -2.43 -1.21 -7.90; Ir 2.43 1.21 -7.90; Ir -1.22 3.65 7.74; Ir 3.65 1.22 7.75; Ir -3.65 -1.21 7.75; Ir 1.20 -3.65 7.75; Ir -3.64 1.20 -7.90; Ir -1.20 -3.64 -7.90; Ir 3.64 -1.20 -7.90; Ir 1.20 3.64 -7.90; Ir -0.62 1.81 9.67; Ir -1.83 -0.60 9.67; Ir 0.61 -1.83 9.67; Ir 0.00 -6.09 7.76; Ir 1.82 0.61 9.67; Ir 0.00 6.08 -7.90; Ir -0.60 -1.81 -9.83; Ir -1.81 0.61 -9.84; Ir 1.81 -0.60 -9.84; Ir 0.60 1.81 -9.84; Ir 3.02 -3.04 9.66; Ir 4.25 -0.60 9.67; Ir -3.06 -3.04 9.66; Ir -0.62 -4.27 9.67; Ir -4.26 0.61 9.67; Ir -3.04 3.04 -9.80; Ir 3.04 3.04 -9.80; Ir 4.27 0.61 -9.84; Ir -0.61 4.27 -9.84; Ir 0.61 -4.27 -9.84; Ir -5.46 -1.83 9.67; Ir 1.81 5.47 -9.84; Ir 0.01 0.00 11.61; Ir -1.22 -2.43 11.56; Ir 2.43 -1.21 11.60; Ir 1.21 2.42 11.60; Ir -2.45 1.21 11.61; Ir 0.00 0.00 -11.97; Ir 1.23 -2.44 -11.66; Ir -2.45 -1.23 -11.66; Ir -1.23 2.44 -11.66; Ir 2.44 1.23 -11.67; Ir -1.22 3.65 11.56; Ir -3.65 -1.21 11.60; Ir 1.21 -3.66 11.60; Ir 3.63 -1.23 -11.66; Ir 1.23 3.64 -11.66; Ir -3.64 1.23 -11.67; Ir -2.45 -4.86 11.61; Ir 4.85 2.45 -11.66; Ir 0.01 -6.08 11.61; Ir 0.00 6.08 -11.97; Ir -1.82 -0.62 13.43; Ir 0.59 -1.84 13.43; Ir -0.62 1.84 13.43; Ir -0.62 -4.24 13.43; Ir -3.03 -3.03 13.44; Ir 3.05 -3.03 13.44; Ir 4.26 -0.62 13.43; Ir -3.04 3.04 -13.70; Ir 3.04 3.04 -13.70; Ir -5.49 -1.84 13.43"}, "run_times": ["relaxations with the learned potential PET-MAD, which propose the guest's sites, 3 runs (108 to 140 atoms): 83 to 271 s each on 16 vCPUs (AMD EPYC, Intel Xeon).", "r²SCAN relaxation, 3 runs (108 to 109 atoms): 135 to 488 s each on 8 vCPUs (AMD EPYC).", "r²SCAN single point, with a search for lower electronic states, in the DFT code, 9 runs (108 to 140 atoms): 302 to 2,805 s each on 16 vCPUs (AMD EPYC, Intel Xeon).", "PBEsol stresses of the perfect crystal, for its lattice, in the DFT code (1 atoms): 5 s on 16 vCPUs (AMD EPYC).", "PBEsol single point, with a search for lower electronic states, in the DFT code, 2 runs (108 atoms): 139 to 236 s each on 8 vCPUs (AMD EPYC).", "RPBE stresses of the perfect crystal, for its lattice, in the DFT code (1 atoms): 5 s on 16 vCPUs (AMD EPYC).", "RPBE single point, with a search for lower electronic states, in the DFT code, 2 runs (108 atoms): 145 to 300 s each on 8 vCPUs (AMD EPYC).", "r²SCAN relaxation, 2 runs (140 atoms): 12 to 15 s each on one H200.", "r²SCAN relaxation, 11 runs (140 to 141 atoms): 214 to 1,883 s each on 16 vCPUs (AMD EPYC, Intel Xeon).", "r²SCAN single point, with a search for lower electronic states, in the DFT code, 2 runs (140 atoms): 56 to 82 s each on one H200.", "PBEsol single point, with a search for lower electronic states, in the DFT code (140 atoms): 365 s on 16 vCPUs (AMD EPYC).", "PBEsol single point, with a search for lower electronic states, in the DFT code, 2 runs (140 atoms): 26 to 29 s each on one H200.", "RPBE single point, with a search for lower electronic states, in the DFT code (140 atoms): 395 s on 16 vCPUs (Intel Xeon).", "RPBE single point, with a search for lower electronic states, in the DFT code, 2 runs (140 atoms): 28 to 33 s each on one H200.", "r²SCAN relaxation, 2 runs (140 to 141 atoms): 19 to 20 s each on one H100.", "r²SCAN single point, with a search for lower electronic states, in the DFT code, 2 runs (140 to 141 atoms): 90 to 108 s each on one H100.", "PBEsol single point, with a search for lower electronic states, in the DFT code, 2 runs (140 to 141 atoms): 28 to 30 s each on one H100.", "RPBE single point, with a search for lower electronic states, in the DFT code, 2 runs (140 to 141 atoms): 34 to 41 s each on one H100."]}